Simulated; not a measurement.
{"series": "added H, on a monolayer of MoS₂", "what_changes": "the coverage", "about": "These values are gathered from the members' own records, and the series may have further members that aren't given here. A pair of members is compared in the methods that have both. The methods disagree on it if two put it in opposite orders, each by more than any stated margin, and it's otherwise too close to tell if one is within that margin. Signs are counted likewise. A percentage is null where the mean size is within the margin. Agreement between methods doesn't show that they're right.", "quantities": [{"quantity": "the mean energy of 1/2 H₂(g) → H(surface), in eV"}, {"quantity": "the rise of the vacuum level over the slab's inside, in eV", "methods_and_checks": [{"for": ["1.4 per nm², or 1/8 for each (1×1) cell of the unreconstructed face"], "about": "r²SCAN+rVV10, on the lowest structures that a search on learned potentials and DFT's relaxations found. A mean or a change counts from the starting surface. RPBE, rev-vdW-DF2 and HSE06 are single points on the r²SCAN+rVV10 structures and lattice, and of those only rev-vdW-DF2 has dispersion. The cell keeps the untreated lattice, so a modified layer can be strained. Energies have no zero-point, thermal or spin–orbit terms, and none is a barrier. These values haven't been checked against measurements."}, {"for": ["2.9 per nm², or 1/4 for each (1×1) cell of the unreconstructed face", "5.7 per nm², or 1/2 for each (1×1) cell of the unreconstructed face", "8.6 per nm², or 3/4 for each (1×1) cell of the unreconstructed face", "11.5 per nm², or 1 for each (1×1) cell of the unreconstructed face"], "about": "r²SCAN+rVV10, on the lowest structures that a search on learned potentials and DFT's relaxations found. A mean or a change counts from the starting surface. RPBE, rev-vdW-DF2 and HSE06 are single points on the r²SCAN+rVV10 structures and lattice, and of those only rev-vdW-DF2 has dispersion. The cell keeps the untreated lattice, so a modified layer can be strained. Energies have no zero-point, thermal or spin–orbit terms, and none is a barrier. These values haven't been checked against measurements. A rebuilt layer's shift of levels depends on the structure that its search ended in, which all the methods share. In 76 such layers a second search moved it by a mean 22% (0.24 eV) in r²SCAN+rVV10, and by up to 2 eV, with a change of sign. It moved 78 plain overlayers' shifts by a mean 4%, and seven of those by 0.05 to 0.5 eV."}], "members": [{"member": "1.4 per nm², or 1/8 for each (1×1) cell of the unreconstructed face", "r²SCAN+rVV10": -0.25, "RPBE": -0.23, "rev-vdW-DF2": -0.23, "HSE06": -0.26}, {"member": "2.9 per nm², or 1/4 for each (1×1) cell of the unreconstructed face", "r²SCAN+rVV10": -0.43, "RPBE": -0.39, "rev-vdW-DF2": -0.41, "HSE06": -0.44}, {"member": "5.7 per nm², or 1/2 for each (1×1) cell of the unreconstructed face", "note": "Its own record lists a doubt.", "r²SCAN+rVV10": -0.38, "RPBE": -0.32, "rev-vdW-DF2": -0.35, "HSE06": -0.41}, {"member": "8.6 per nm², or 3/4 for each (1×1) cell of the unreconstructed face", "note": "Its own record lists a doubt.", "r²SCAN+rVV10": -0.41, "RPBE": -0.39, "rev-vdW-DF2": -0.4, "HSE06": -0.41}, {"member": "11.5 per nm², or 1 for each (1×1) cell of the unreconstructed face", "r²SCAN+rVV10": -0.4, "RPBE": -0.38, "rev-vdW-DF2": -0.39, "HSE06": -0.41}], "agreement": {"margin": 0.03, "all methods": {"on_each_member's_sign": {"agree": 5, "disagree": 0}, "on_each_pair's_order": {"agree": 4, "disagree": 0, "too_close_to_tell": 6}}, "RPBE against r²SCAN+rVV10": {"on_each_member's_sign": {"agree": 5, "disagree": 0}, "on_each_pair's_order": {"agree": 5, "disagree": 0, "too_close_to_tell": 5}, "mean_difference": 0.032, "mean_absolute_difference_as_percent_of_the_mean_size": 8.6, "mean_absolute_difference_in_changes_between_members_as_percent_of_their_mean_size": 25.6}, "rev-vdW-DF2 against r²SCAN+rVV10": {"on_each_member's_sign": {"agree": 5, "disagree": 0}, "on_each_pair's_order": {"agree": 5, "disagree": 0, "too_close_to_tell": 5}, "mean_difference": 0.018, "mean_absolute_difference_as_percent_of_the_mean_size": 4.8, "mean_absolute_difference_in_changes_between_members_as_percent_of_their_mean_size": 12.8}, "HSE06 against r²SCAN+rVV10": {"on_each_member's_sign": {"agree": 5, "disagree": 0}, "on_each_pair's_order": {"agree": 4, "disagree": 0, "too_close_to_tell": 6}, "mean_difference": -0.012, "mean_absolute_difference_as_percent_of_the_mean_size": 3.2, "mean_absolute_difference_in_changes_between_members_as_percent_of_their_mean_size": 15.4}}}, {"quantity": "the energy to take off H₂S(g), in eV"}]}